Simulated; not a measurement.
{"formula": "GdY3Au4", "space_group": "Pm", "property": "magnetic ground state among collinear orders", "method": {"name": "r²SCAN", "program": "dft", "known_error": "On compounds whose moments are Gd's in our tests, it told rightly whether a magnet has a net moment or is an antiferromagnet in 74 of 88, and gave a net moment to 14 of the 68 antiferromagnets. Its competing phases and elements may have used any of our builds. Put on one zero, their energies agreed within 0.13 meV per atom in nine of ten, but about one magnetic run in fifty ended in another state."}, "notes": ["The moments are spins alone, and a site's is that within a sphere whose radius is about 0.4 of its atom's shortest bond.", "The values with spin–orbit coupling rest on a further run, with no atom moved and the spins started along c. All the others leave it out.", "r²SCAN can choose the wrong magnetic order in a metal."], "caution": "Some of these results are doubtful; see the notes after them.", "values": {"magnetic_order": "antiferromagnetic", "kind_of_order_is_decided_in_this_method": true, "net_moment_μB_per_formula_unit": 0.0, "site_moments_μB": {"Gd": [7.12, -7.12]}, "with_spin_orbit": {"sizes_of_spin_moments_μB": {"Gd": 7.09}}, "without_it_on_the_same_k_points": {"sizes_of_spin_moments_μB": {"Gd": 7.13}}, "list_of_orders": [{"order": "the ground state's order (spins opposed in all of the Gd–Gd pairs at 4.70 Å, none at 5.66 Å and all at 7.20 Å)", "energy_meV_per_magnetic_atom": -7.1}, {"order": "spins opposed in all of the Gd–Gd pairs at 4.70 Å, none at 5.66 Å and none at 7.20 Å", "energy_meV_per_magnetic_atom": -4.5}, {"order": "spins opposed in none of the Gd–Gd pairs at 4.70 Å, none at 5.66 Å and all at 7.20 Å", "energy_meV_per_magnetic_atom": -4.1}, {"order": "spins opposed in all of the Gd–Gd pairs at 4.70 Å, all at 5.66 Å and none at 7.20 Å", "energy_meV_per_magnetic_atom": -3.1}, {"order": "parallel spins", "energy_meV_per_magnetic_atom": 0}]}, "structure": {"cell": {"a": 5.662, "b": 4.703, "c": 7.205, "beta": 90.51}, "sites": [["Gd", "1a", 0, 0, 0], ["Y", "1a", 0.2004, 0, 0.4986], ["Y", "1b", 0.4984, 0.5, 0.1271], ["Y", "1b", 0.6994, 0.5, 0.6253], ["Au", "1a", 0.5047, 0, 0.853], ["Au", "1a", 0.693, 0, 0.3532], ["Au", "1b", 0.0047, 0.5, 0.2763], ["Au", "1b", 0.1962, 0.5, 0.7693]], "relaxed_in": "r²SCAN", "starting_structure": "a guess, made by putting other elements into another crystal's structure, and relaxing or resizing it with learned potentials"}, "ground_state": {"method": "r²SCAN", "program": "dft", "energy_above_hull_meV_per_atom": 10}, "notes_on_the_results": {"notes": ["By their coarse meshes of k-points, the list's energies can be several meV off.", "Spins are opposed in all of the Gd–Gd pairs at 4.70 Å and in none at 5.66 Å. The spins form alternating (011) layers, 3.9 Å apart.", "This is the lowest state found from eight collinear starts. The list's distances and energies, per Gd, are from rougher runs with fewer k-points, on the structure relaxed from parallel spins. With the full k-points, and relaxed only where that promised a gain, this state lies 7.1 meV per Gd below parallel spins. Relaxing this order promised next to no gain, so its structure is the one to which the parallel start relaxed. The list leaves out further states, from −1.2 up."]}}